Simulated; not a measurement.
{"reaction": "WOCl2I2 + HI → WOClI3 + HCl", "what": "Protolysis in the gas: the I of HI takes the place of Cl on W, and that leaves with its H.", "about": "One reaction of two uncharged molecules in the gas. The first is a precursor for atomic layer or chemical vapour deposition, a fragment of one or the product of its earlier exchanges, and the other a co-reactant, etchant, by-product or radical that it may meet. Such reactions run where doses overlap, and are only analogues of those on a surface. The reaction was listed by rule, so the same pair may react faster in another way, and its molecules may never have been made. Each is taken as a monomer, though some, such as BH3 and many of Al's, dimerise. Formulas show which atoms are joined, and no multiple bonds.", "method": {"program": "PySCF 2.15.1, in Gaussian basis sets with density fitting. Elements beyond Kr have scalar-relativistic core potentials, and lighter ones no relativity.", "search": "The learned potential OrbMol-v2 searched each molecule's shapes, conformers and spins. It sought the path from random guesses with the bonds half made, and by drawing the free molecules together, and followed each saddle down on both sides. Isomers of one complex are taken to interconvert freely.", "structures": "The lowest few forms of each molecule and the lowest path's saddles were relaxed in ωB97X-D3(BJ), in def2-TZVP with def2-SVP on C and H. So were that path's intermediates, and the reactants' complex and the deepest one where the potential binds them by over 34 kJ/mol, in one whole spin. That functional also gave the harmonic vibrations (by finite differences), the dipoles, the Mayer bond orders and the Hirshfeld charges, whose free atoms are spherical, spin-restricted Hartree–Fock ones.", "energies": "Single points on those structures in def2-TZVPD, with no counterpoise correction. ωB97M-V is the main method, and each molecule has the spin that is lowest in it. Open shells are unrestricted, and so is a singlet saddle, pair's complex or molecule with a partly filled d shell, where ωB97X-D3(BJ) finds that lower. Those states were tested for stability only in that functional, from which the others start. The d⁰ molecules of Cr, Ru and Os were tested too, unless a doubt says otherwise, but are taken as open shells only where all four functionals prefer that by 8 kJ/mol or more, since exact exchange favours it. Other singlet molecules are restricted and untested. r²SCAN has no exact exchange, and usually puts barriers too low. Spin–orbit coupling is left out, but for the levels of free O, OH and halogen atoms, which are from separate first-order PBE0 runs in our DFT code.", "CCSD(T)": "On restricted Hartree–Fock orbitals with a frozen core, in def2-TZVPP, plus MP2's change on going to def2-QZVPP. It isn't extrapolated to a complete basis. Transition metals' outer s and p shells, and the d shells of Ga to Br and In to I, are correlated in these valence bases with no counterpoise correction, which overbinds their saddles and complexes (by up to 26 kJ/mol, or 39%, in a few tests in MP2).", "thermal_terms": "Ideal gases at 1 bar, of rigid rotors with unscaled harmonic vibrations, each in one conformer. The entropy of modes under about 100 cm⁻¹ is damped by Grimme's formula. All the methods share these terms.", "rates": "Transition-state theory from the free reactants over each saddle, with Eckart's tunnelling. That is in series with their meeting, as hard spheres 5 Å across, and with the products' parting, by detailed balance with such a meeting (or for a single product, with its falling apart at kT/h). They're forward rates, in the limit of high pressure, with any complex in a steady state. An error of 10 kJ/mol changes one eightfold at 300 °C. The shared entropies' error can be tenfold too, and isn't in the spread."}, "known_errors": ["Against measurements on small molecules, ωB97M-V missed three of our five marks. Its reaction enthalpies are off by 7 kJ/mol on average (8%) in 27 cases with no transition metal, which passed, and by 20 (24%) in 14 with one, which missed. Its 16 rates of abstraction are off threefold on average, which passed. Its 12 other rates are off twentyfold, and their changes between like cases by 106%, which missed. The worst are its only two of transition metals: Ti(NMe2)4 with NH3 is ten million times too slow, for no known reason, and Fe(CO)4 with H2, which changes spin, 20,000 times too fast. Its 20 activation energies are off by 7 kJ/mol (42%), which missed. In that order CCSD(T), which lacks that Ti case, is off by 6%, 16%, elevenfold, eightfold and 21%. Four more cases have no calculated rate. Nearly all the rates are of silanes and germanes, and none is of Mo, W, Ru, Rh or Ir, nor of an exchange between centres, a silylation, an addition to an oxo or a transfer of O.", "In 47 random cases with a rate, most of them small, a separate search from other random starts gave one over ten times higher in 1 (2%), by 300,000 times, and over ten times lower in 2.", "DFT refines only the potential's lowest saddle for a stage, unless that fails. "], "molecules": {"WOCl2I2": {"spin": "singlet", "reacting_bonds": ["W–Cl 2.28 Å, order 1.10"], "charges_e": ["W +0.58"], "dipole_D": 0.66, "symmetry_number": 2}, "HI": {"spin": "singlet", "reacting_bonds": ["H–I 1.61 Å, order 0.99"], "dipole_D": 0.51, "symmetry_number": 1}, "WOClI3": {"spin": "singlet", "reacting_bonds": ["W–I 2.63 Å, order 1.11"], "charges_e": ["W +0.53"], "dipole_D": 0.79, "symmetry_number": 1}, "HCl": {"spin": "singlet", "reacting_bonds": ["H–Cl 1.28 Å, order 0.99"], "dipole_D": 1.26, "symmetry_number": 1}}, "reaction_enthalpy_at_298_K_kJ_mol": {"ωB97M-V": 12.3, "PW6B95-D3(BJ)": 4.6, "PBE0-D3(BJ)": 5.2, "r²SCAN-D4": 13.1, "CCSD(T)": 1.8, "range": "11.3 kJ/mol, of values near zero", "signs": "too near zero to tell"}, "of_which_zero_point_kJ_mol": 1.7, "reaction_entropy_at_298_K_J_mol_K": 3.1, "ωB97M-V_reaction_free_energy_at_1_bar_kJ_mol": {"100 °C": 11.4, "200 °C": 11.6, "300 °C": 11.8, "400 °C": 12.0}, "paths": [{"whole_spin": "singlet", "tries": 192, "path": "The lowest found. A lower one may exist.", "stages": [{"saddle_between": "the reactants' complex and the products' complex, by descents in DFT", "imaginary_mode_cm-1": "410i", "enthalpy_over_the_free_reactants_at_298_K_kJ_mol": {"ωB97M-V": 52.9, "PW6B95-D3(BJ)": 37.8, "PBE0-D3(BJ)": 36.5, "r²SCAN-D4": 42.3, "CCSD(T)": 35.9, "range": "17.0 kJ/mol, 41% of their mean size", "signs": "agree"}, "of_which_zero_point_kJ_mol": -0.7, "entropy_at_298_K_J_mol_K": -148.2, "parting": ["W–Cl 2.55 Å, order 0.68", "H–I 1.71 Å, order 0.72"], "forming": ["W–I 2.93 Å, order 0.51", "H–Cl 1.86 Å, order 0.20"], "charge_on_the_first_reactants_atoms_e": -0.15, "structure_Å": "W 0.00 0.00 0.00; Cl 1.83 -0.74 -1.62; Cl 0.92 -1.63 1.32; I 1.40 1.96 0.87; I -0.97 1.17 -2.13; O -1.42 0.17 0.87; I -1.09 -2.39 -1.31; H 0.48 -1.99 -1.85"}]}], "rates": {"°C": [100, 200, 300, 400], "log10_rate_constant_cm3_per_molecule_and_s": {"ωB97M-V": [-21.6, -19.9, -18.7, -17.9], "PW6B95-D3(BJ)": [-19.4, -18.2, -17.3, -16.7], "PBE0-D3(BJ)": [-19.3, -18.0, -17.2, -16.6], "r²SCAN-D4": [-20.1, -18.7, -17.8, -17.1], "CCSD(T)": [-19.2, -18.0, -17.2, -16.6], "range": [2.4, 1.9, 1.5, 1.3]}, "ωB97M-V_log10_chance_per_collision": [-11.9, -10.2, -9.2, -8.4], "ωB97M-V_limited_at_300_°C_by": "a saddle", "ωB97M-V_tunnelling_factor_at_the_highest_saddle": [1.1, 1.1, 1.0, 1.0]}, "run_times": ["search over shapes, conformers and spins, with the learned potential OrbMol-v2, 4 runs (2 to 6 atoms): 7 to 20 s each on 4 vCPUs (AMD EPYC, Intel Xeon).", "ωB97X-D3(BJ) relaxations and vibrations, and single points in four functionals, in PySCF, 2 runs (6 atoms): 602 to 786 s each on 8 vCPUs (AMD EPYC).", "ωB97X-D3(BJ) relaxations and vibrations, and single points in four functionals, in PySCF, 2 runs (2 atoms): 8 to 11 s each on 4 vCPUs (AMD EPYC).", "search for a reaction's path, with the learned potential OrbMol-v2, 2 runs (8 atoms): 130 to 217 s each on 16 vCPUs (AMD EPYC, Intel Xeon).", "ωB97X-D3(BJ) saddle search and vibrations, and single points in four functionals, in PySCF (8 atoms): 3,663 s on 16 vCPUs (Intel Xeon).", "CCSD(T) in a triple-zeta basis, and MP2 in that and a quadruple-zeta one, in PySCF (8 atoms): 4,321 s on 32 vCPUs (AMD EPYC).", "CCSD(T) in a triple-zeta basis, and MP2 in that and a quadruple-zeta one, in PySCF, 2 runs (6 atoms): 1,300 to 3,311 s each on 16 vCPUs (AMD EPYC, Intel Xeon).", "CCSD(T) in a triple-zeta basis, and MP2 in that and a quadruple-zeta one, in PySCF, 2 runs (2 atoms): 4 to 5 s each on 4 vCPUs (AMD EPYC)."]}